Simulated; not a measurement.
{"formula": "Ca3C3I2", "space_group": "Cmcm", "property": "Bader charges", "method": {"name": "r²SCAN, with Bader's analysis of the density", "program": "our DFT code", "known_error": "In our tests on over 100 crystals, our DFT code's and VASP's mean charges of an element differed by 0.01 e in the median, and by about 0.3 e at most, in perchlorates, where our DFT code's match a calculation with all the electrons."}, "notes": ["Sites are numbered by element in the order of the structure's list, and are given only where an element's atoms differ by 0.05 e or more.", "A Bader charge is not an oxidation state: in a salt it's usually smaller, and in an alloy it also counts how the atoms share the space.", "Our own script averages the atoms' charges, and gives any maximum of the density on a bond between two like atoms of a non-metal or metalloid to those atoms.", "The values leave out spin–orbit coupling.", "The remaining notes are on the crystal's structure and ground state.", "The gap in r²SCAN is typically 20 to 30% too narrow, by our tests."], "values": {"mean_charges_e": {"Ca": 1.49, "C": -0.96, "I": -0.79}, "charges_of_unlike_sites_e": {"C1": -1.0, "C2": -0.94}, "mean_basin_volumes_Å3": {"Ca": 14.2, "C": 18.4, "I": 40.6}}, "structure": {"cell": {"a": 4.046, "b": 14.589, "c": 12.132}, "sites": [["Ca", "4c", 0, 0.1333, 0.25], ["Ca", "8f", 0, 0.3314, 0.0568], ["C", "4c", 0, 0.7412, 0.25], ["C", "8f", 0, 0.2663, 0.6402], ["I", "4a", 0, 0, 0], ["I", "4c", 0, 0.4659, 0.25]], "relaxed_in": "r²SCAN", "starting_structure": "a guess, made by putting other elements into another crystal's structure, and relaxing or resizing it with learned potentials"}, "ground_state": {"method": "r²SCAN", "program": "our DFT code", "energy_above_hull_meV_per_atom": 90, "magnetic_order": "none"}, "run_times": {"this_property": ["Our DFT code, r²SCAN single point with Bader charges (16 atoms, 108 k-points): 38 s on 4 vCPUs (Intel Xeon)."]}}